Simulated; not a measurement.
{"formula": "Gd2P3N7", "space_group": "P-42_1m", "property": "effective masses", "method": {"name": "r²SCAN without spin–orbit coupling or phonons, as the bare bands' conductivity masses, averaged over each edge's carriers at 300 K", "program": "The DFT code and BoltzTraP2 26.3.1", "known_error": "We have no test on magnets, whose masses depend strongly on the functional."}, "notes": ["A carrier's mass is the harmonic mean over directions.", "The distance to the next band is the least at one k-point, among the states within 0.1 eV of the edge.", "Spin–orbit coupling on its heavy atoms can change the masses markedly.", "The moments are held in their order, which a real crystal may have lost at 300 K. Another order, even of nearly the same energy, can halve or double a heavy mass.", "The remaining notes are on the crystal's structure and ground state.", "The gap in r²SCAN is typically 20 to 30% too narrow, by our tests.", "r²SCAN can choose the wrong magnetic order, or give one to a crystal that really has none."], "caution": "The crystal's structure or ground state is in some doubt; see the notes after the results.", "structure": {"cell": {"a": 7.401, "c": 5.074}, "sites": [["Gd", "4e", 0.1617, 0.6617, 0.4904], ["P", "2a", 0, 0, 0], ["P", "4e", 0.3583, 0.8583, 0.0315], ["N", "2c", 0, 0.5, 0.8312], ["N", "4e", 0.3582, 0.8582, 0.7219], ["N", "8f", 0.0822, 0.1645, 0.8156]], "relaxed_in": "r²SCAN", "starting_structure": "a guess, made by putting other elements into another crystal's structure, and relaxing or resizing it with learned potentials"}, "values": {"electron_mass_mₑ": 1.9, "electron_masses_by_direction_mₑ": {"in the ab plane": 1.6, "along c": 2.7}, "electron_density_of_states_mass_mₑ": 1.8, "effective_density_of_conduction_states_at_300_K_per_cm3": 6.1e+19, "conduction_bottom_at": "Γ", "distance_to_the_next_conduction_band_of_its_spin_eV": 0.11, "hole_mass_mₑ": 1.5, "hole_masses_by_direction_mₑ": {"in the ab plane": 1.9, "along c": 1.1}, "hole_density_of_states_mass_mₑ": 1.7, "effective_density_of_valence_states_at_300_K_per_cm3": 5.8e+19, "valence_top_at": "A", "distance_to_the_next_valence_band_of_its_spin_eV": 0.03}, "ground_state": {"method": "r²SCAN", "program": "dft", "energy_above_hull_meV_per_atom": 0, "magnetic_order": "antiferromagnetic", "kind_of_order_is_decided_in_this_method": false}, "notes_on_the_results": {"notes": ["The remaining notes are on the crystal's structure and ground state.", "The magnetic order is undecided, since the lowest states are too close to rank with confidence.", "The gap depends on the order: in r²SCAN and on the same k-points, another state, with a net moment of 7.0 μB per formula unit, has a gap that is 0.09 eV narrower."]}, "run_times": {"this_property": ["r²SCAN single point with band energies, 5 runs (24 atoms, 144 k-points, spin-polarised): from 47 s (bands at 39 k-points) to 2.1 min (bands at 320 k-points) on 16 vCPUs (Intel Xeon), summing to 8.0 min.", "BoltzTraP2, band interpolation and Boltzmann transport (24 atoms, 36 bands, 494 irreducible k-points): 8 s on 4 vCPUs (AMD EPYC).", "Together these used 2.1 vCPU-hours."]}}